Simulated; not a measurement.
{"series": "Adsorption of HCOOH on hydroxylated HfO₂", "what_changes": "its form and face", "about": "These values are gathered from the members' own records, and the series may have further members that aren't given here. A pair of members is compared in the methods that have both. The methods disagree on it if two put it in opposite orders, each by more than any stated margin, and it's otherwise too close to tell if one is within that margin. Signs are counted likewise. A percentage is null where the mean size is within the margin. Agreement between methods doesn't show that they're right.", "quantities": [{"quantity": "adsorption energy, in eV", "methods_and_checks": ["Plane-wave PAW DFT, with one adsorbate in a periodic slab's cell. A learned potential proposed the poses, r²SCAN+rVV10 relaxed the best, and the other functionals took its lowest structure, which they relaxed again on metals and left as it was elsewhere, so another form may be lower in them. Each value is for the lowest structure found in which the adsorbate stays whole, counted from the clean slab and the free adsorbate, and is negative for binding. A member that reacted in every start, or in effect in its lowest structure, is missing. Reactions weren't searched for and no barrier was calculated, so a member with no remark on a lower product may be only metastable too. Members can also differ in their cell, as each one's coverage shows, and unlike surfaces in their slab's thickness and in how fully they're ended."], "members": [{"member": "hydroxylated monoclinic HfO₂(-111), with 2.3 terminal OH and 2.3 bridging OH per nm²", "note": "0.8 per nm²; O bonded to the surface's Hf at 2.24 Å, hydrogen-bonded; the search also met a lower product of a reaction, at -2.49 eV in r²SCAN+rVV10; its class is unchecked against measurements", "r²SCAN+rVV10": -1.48, "rev-vdW-DF2": -1.26, "RPBE-D3": -1.08, "HSE06-D3": -1.39, "ωB97M-V": -1.46}, {"member": "hydroxylated monoclinic HfO₂(001), with 7.6 bridging OH per nm²", "note": "0.9 per nm²; O bonded to the surface's Hf at 2.32 Å, hydrogen-bonded; the search also met a lower product of a reaction, at -1.67 eV in r²SCAN+rVV10; its class is unchecked against measurements", "r²SCAN+rVV10": -1.29, "rev-vdW-DF2": -1.1, "RPBE-D3": -0.93, "HSE06-D3": -1.18, "ωB97M-V": -1.21}, {"member": "amorphous HfO₂ with 6.7 OH per nm²", "note": "0.8 per nm²; O bonded to the surface's Hf at 2.35 Å, hydrogen-bonded, reaching below the outermost atoms; the search also met a lower product of a reaction, at -1.41 eV in r²SCAN+rVV10; its class is unchecked against measurements", "r²SCAN+rVV10": -1.24, "rev-vdW-DF2": -1.07, "RPBE-D3": -0.92, "HSE06-D3": -1.19, "ωB97M-V": -1.19}], "agreement": {"margin": 0.05, "all methods": {"on_each_member's_sign": {"agree": 3, "disagree": 0}, "on_each_pair's_order": {"agree": 2, "disagree": 0, "too_close_to_tell": 1}}, "rev-vdW-DF2 against r²SCAN+rVV10": {"on_each_member's_sign": {"agree": 3, "disagree": 0}, "on_each_pair's_order": {"agree": 2, "disagree": 0, "too_close_to_tell": 1}, "mean_difference": 0.193, "mean_absolute_difference_as_percent_of_the_mean_size": 14.5, "mean_absolute_difference_in_changes_between_members_as_percent_of_their_mean_size": 20.8}, "RPBE-D3 against r²SCAN+rVV10": {"on_each_member's_sign": {"agree": 3, "disagree": 0}, "on_each_pair's_order": {"agree": 2, "disagree": 0, "too_close_to_tell": 1}, "mean_difference": 0.36, "mean_absolute_difference_as_percent_of_the_mean_size": 26.9, "mean_absolute_difference_in_changes_between_members_as_percent_of_their_mean_size": 33.3}, "HSE06-D3 against r²SCAN+rVV10": {"on_each_member's_sign": {"agree": 3, "disagree": 0}, "on_each_pair's_order": {"agree": 2, "disagree": 0, "too_close_to_tell": 1}, "mean_difference": 0.0833, "mean_absolute_difference_as_percent_of_the_mean_size": 6.2, "mean_absolute_difference_in_changes_between_members_as_percent_of_their_mean_size": 25.0}, "ωB97M-V against r²SCAN+rVV10": {"on_each_member's_sign": {"agree": 3, "disagree": 0}, "on_each_pair's_order": {"agree": 2, "disagree": 0, "too_close_to_tell": 1}, "mean_difference": 0.05, "mean_absolute_difference_as_percent_of_the_mean_size": 3.7, "mean_absolute_difference_in_changes_between_members_as_percent_of_their_mean_size": 25.0}}}]}